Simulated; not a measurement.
{"material": "Pbcn Mo₂C(010) on Pnma Ca₂GeO₄(100)", "family": "metals on semiconductors and insulators", "design": {"substrate": "Ca2GeO4", "film": "Mo2C", "fit": 1}, "method": "One abrupt interface between two stoichiometric slabs in vacuum, at 0 K, with the film strained to the substrate. Indices are on the axes of each space group's standard setting. Each crystal was relaxed beforehand in r²SCAN+rVV10 in VASP. The learned potential PET-MAD ranked its faces and endings, and with D3 chose the arrangement, and but for magnetic metals and some other magnets set the film's thinning and inner displacements and each slab's far face, which DFT holds as they are. r²SCAN+rVV10 in our DFT code (PAW, 480 eV, dipole correction) relaxed up to 6 Å on each side of the interface, and the same atoms of each slab alone, for up to three pairs of endings. The values are those of the pair with the highest work of separation less the cost of its two cuts, which is the potential's less what the bare slabs gain in DFT. Band edges are those of the unstrained bulk crystals in HSE06, plus any spin–orbit shift from r²SCAN in VASP, lined up by the atoms' potentials in each slab's middle, and followed to the interface along any field there.", "check_against_measurements": {"summary": "The barriers were compared with published measurements on 249 pairs, whatever face was measured and with a pair's two barriers related by its measured gap, and were 0.45 eV off for electrons and 0.53 for holes (root mean square), with the largest misses on wide gaps. Their differences between two substrates under one metal beat predicting none, though for electrons only narrowly without the gaps of over 5 eV, but those between two metals on one substrate didn't: they were 0.44 eV off against 0.38, though 70% of those measured at 0.2 eV or more had the right sign. The works were compared with those of 62 pairs, mostly from liquid drops on ceramics or glass and then raised by 28% (the median by which the solid metals' calculated surface energies exceed their liquids' measured surface tensions), and were 0.76 J/m² too high on average, most of all on nitrides, SiC and diamond, and their differences were worse than predicting none (1.04 against 0.54 J/m²). The dipole is unchecked. Where two metals' barriers were calculated to differ by 0.65 eV or more, the measured difference was typically a third of that, so a ranking of metals is the calculation's, and may not hold in real contacts. The 25 electron barriers that were calculated at 0.6 eV or less, with 1.5 eV or more for holes, were 0.5 eV too low on average. About a fifth of the library was added after this comparison: most of its magnets, ordered alloys and semimetals, every crystal of over 24 atoms, and those with Pr, Nd or a noble gas. Eleven electron barriers with those metals, seven of them Cr's, were then 0.77 eV off, or 0.43 without Cr on BN, which was 2.2 eV too low. Three more were stopped unfinished.", "properties": {"electron barrier": {"bar": "missed, with an error in a change of substrate of 0.63 eV, against a bar of 0.40 and 1.31 for predicting no change", "least_change_taken_as_resolved": "0.65 eV"}, "hole barrier": {"bar": "missed, with an error in a change of substrate of 0.80 eV, against a bar of 0.40 and 1.71 for predicting no change", "least_change_taken_as_resolved": "0.8 eV"}}, "failed": {"a barrier's change between two metals on one substrate": "an error of 0.44 eV, against a bar of 0.40 and 0.38 for predicting no change", "work of separation": "an error in a change of 1.04 J/m², against a bar of 0.45 and 0.54 for predicting no change"}}, "known_limit": "Against measurements of liquid metals on crystals with a gap, this method's works of separation did worse than predicting no change. They are those of ideal, clean faces, and can be many times the measured ones, above all on diamond, SiC and nitrides.", "warnings": ["Only those faces of Ca₂GeO₄ that have small cells were tried, so it may have one of lower energy.", "Nothing tests how far the two crystals would react in time, or whether this interface could be grown. Other faces, endings or oxygen contents can give very different values."], "substrate": {"formula": "Ca2GeO4", "space_group": "Pnma", "lattice_lengths_A": [11.354, 6.769, 5.237], "face": "(100)", "cells_in_the_ending": 1, "outer_planes_before_relaxing": "Ca, O₂ at 0.6 Å, GeO at 1.4 Å, O at 2.0 Å", "on_the_relaxed_bare_face": "each element's outermost atom lies at a depth of 0.0 Å for Ca, 0.4 Å for O and 1.1 Å for Ge", "hse06_gap_eV": 5.45, "r2scan_rvv10_gap_without_spin_orbit_coupling_eV": 4.23, "spin_orbit_coupling_included": true, "bare_ionisation_energy_eV": 5.59, "bare_electron_affinity_eV": 0.13}, "film": {"formula": "Mo2C", "space_group": "Pbcn", "lattice_lengths_A": [4.721, 6.046, 5.207], "face": "(010)", "cells_in_the_ending": 1, "outer_planes_before_relaxing": "Mo₂C, Mo₂C at 1.5 Å", "on_the_relaxed_bare_face": "each element's outermost atom lies at a depth of 0.0 Å for C and 0.2 Å for Mo", "note": "The lattice lengths are the unstrained crystal's, and the bare levels the strained film's.", "bare_work_function_eV": 4.52}, "fit": "3 cells of Mo₂C(010) on 2 of Ca₂GeO₄(100), with [001] along [001], in 70.9 Å² and 184 atoms; the film is strained by +0.6% and −4.4% in the plane and +2.3% along its normal", "values": {"electron_barrier_eV": 1.11, "hole_barrier_eV": 4.34, "work_of_separation_J_per_m2": 1.31, "shortest_distance_across_A": 2.14, "interface_dipole_eV": 3.27}, "standard_errors": {"work_of_separation_J_per_m2": 0.07, "electron_barrier_eV": 0.02, "hole_barrier_eV": 0.02, "interface_dipole_eV": 0.1, "shortest_distance_across_A": 0.04}, "definitions": {"electron_barrier_eV": "The substrate's conduction edge less the Fermi level.", "hole_barrier_eV": "The Fermi level less the substrate's valence edge.", "work_of_separation_J_per_m2": "The energy to part the interface into two relaxed slabs, with the film still strained.", "shortest_distance_across_A": "The shortest distance between an atom of the substrate and one of the film.", "interface_dipole_eV": "How far joining raises the film's levels against the substrate's, from where a common vacuum level puts them.", "standard_errors": "Rough allowances for tied endings, a field in a slab, charge in r²SCAN's bands or a semimetal's gap on the k-mesh. They aren't statistical, and leave out the method's own error."}, "search": ["the learned potential PET-MAD, with D3's dispersion, relaxed 32 placings of 2 pairs of endings, and has a work of separation of 1.37 J/m² for this one", "Ca₂GeO₄ ends, before relaxing and in one cell of its face, in Ca, O₂ at 0.6 Å, GeO at 1.4 Å, O at 2.0 Å", "Mo₂C ends, before relaxing and in one cell of its face, in Mo₂C, Mo₂C at 1.5 Å"], "other_endings": ["in the same DFT with Mo₂C ending in another arrangement of the same planes, which ranks 0.17 J/m² behind: electron barrier 1.07 eV, hole barrier 4.38 eV, dipole +3.07 eV and work of separation 1.16 J/m², with a bare work function of 4.27 eV for Mo₂C and Mo–O nearest across (its joined cell's furthest atom, of Ca, moved 0.73 Å)", "another pair of endings ties with the first, in this ranking or in the potential's alone, so its values could have come first"], "bonding": "shortest distance across 2.14 Å (Mo–O, the film's atom first); contacts within 1.17 times their covalent radii and 0.7 Å of both atoms' shortest: Mo–O 5.6 per nm² at 2.14–2.36 Å, C–Ca 4.2 per nm² at 2.35–2.82 Å, Mo–Ca 2.8 per nm² at 2.87–3.12 Å", "structure": {"cell_A": [[5.237, 0.0, 0.0], [0.0, 13.538, 0.0], [0.0, 0.0, 48.0]], "symbols": "Ca O O Ge O O Ca Ca O O Ge O O Ca Ca O O Ge O O Ca Ca O O Ge O O Ca Ca O O Ge O O Ca Ca O O Ge O O Ca Ca O O Ge O O Ca Ca O O Ge O O Ca Ca O O Ge O O Ca Ca O O Ge O O Ca Ca O O Ge O O Ca Ca O O Ge O O Ca Ca O O Ge O O Ca Ca O O Ge O O Ca Ca O O Ge O O Ca Ca O O Ge O O Ca Mo Mo C C Mo Mo Mo Mo C C Mo Mo Mo Mo C C Mo Mo Mo Mo C C Mo Mo Mo Mo C C Mo Mo Mo Mo C C Mo Mo Mo Mo C C Mo Mo Mo Mo C C Mo Mo Mo Mo C C Mo Mo Mo Mo C C Mo Mo Mo Mo C C Mo Mo Mo Mo C C Mo Mo", "substrate_atoms": 112, "positions_from_the_learned_potential_A": [[2.79, 1.69, 6.99], [3.72, 3.6, 7.37], [3.72, 6.56, 7.37], [3.05, 5.08, 8.08], [1.34, 5.08, 8.28], [1.48, 1.69, 8.68], [0.05, 13.49, 9.19], [0.05, 3.43, 9.18], [3.82, 5.07, 9.71], [4.01, 1.69, 10.19], [2.27, 1.69, 10.31], [1.5, 3.08, 11.06], [1.5, 0.3, 11.06], [2.6, 5.08, 11.65], [5.2, 1.69, 12.33], [4.11, 3.68, 12.97], [4.11, 6.48, 12.97], [4.88, 5.08, 13.74], [1.39, 5.08, 13.78], [1.11, 1.69, 14.3], [2.62, 0.0, 14.83], [2.62, 3.38, 14.83], [4.13, 5.08, 15.36], [3.85, 1.69, 15.89], [0.36, 1.69, 15.93], [1.13, 3.09, 16.7], [1.13, 0.29, 16.7], [0.04, 5.08, 17.34], [2.66, 1.69, 18.0], [3.75, 3.68, 18.64], [3.75, 6.48, 18.64], [2.98, 5.08, 19.42], [1.23, 5.08, 19.45], [1.51, 1.69, 19.98], [0.0, 0.0, 20.51], [0.0, 3.38, 20.51], [3.73, 5.08, 21.04], [4.0, 1.69, 21.56], [2.26, 1.69, 21.6], [1.49, 3.09, 22.37], [1.49, 0.29, 22.37], [2.58, 5.08, 23.01], [5.24, 1.71, 23.69], [4.09, 3.6, 24.34], [4.18, 6.4, 24.2], [4.91, 5.01, 24.99], [1.41, 5.0, 25.06], [0.99, 1.76, 25.94], [2.63, 0.14, 26.41], [2.62, 3.43, 26.24], [4.12, 5.08, 26.59], [3.82, 1.87, 27.76], [0.35, 1.92, 27.61], [1.16, 3.47, 28.04], [1.1, 0.42, 28.25], [4.99, 5.37, 28.57], [2.79, 8.46, 6.99], [3.72, 10.37, 7.37], [3.72, 13.32, 7.37], [3.05, 11.85, 8.08], [1.34, 11.85, 8.28], [1.48, 8.46, 8.68], [0.05, 6.72, 9.19], [0.05, 10.2, 9.18], [3.82, 11.84, 9.71], [4.01, 8.46, 10.19], [2.27, 8.46, 10.31], [1.5, 9.85, 11.06], [1.5, 7.07, 11.06], [2.6, 11.85, 11.65], [5.2, 8.46, 12.33], [4.11, 10.45, 12.97], [4.11, 13.25, 12.97], [4.88, 11.85, 13.74], [1.39, 11.85, 13.78], [1.11, 8.46, 14.3], [2.62, 6.77, 14.83], [2.62, 10.15, 14.83], [4.13, 11.85, 15.36], [3.85, 8.46, 15.89], [0.36, 8.46, 15.93], [1.13, 9.86, 16.7], [1.13, 7.06, 16.7], [0.04, 11.85, 17.34], [2.66, 8.46, 18.0], [3.75, 10.45, 18.64], [3.75, 13.25, 18.64], [2.98, 11.85, 19.42], [1.23, 11.85, 19.45], [1.51, 8.46, 19.98], [0.0, 6.77, 20.51], [0.0, 10.15, 20.51], [3.73, 11.85, 21.04], [4.0, 8.46, 21.56], [2.26, 8.46, 21.6], [1.49, 9.86, 22.37], [1.49, 7.06, 22.37], [2.58, 11.85, 23.01], [5.2, 8.46, 23.65], [4.12, 10.54, 24.29], [4.04, 13.37, 24.41], [4.81, 11.95, 25.1], [1.29, 11.92, 25.47], [1.23, 8.47, 25.58], [2.69, 6.75, 25.98], [2.71, 10.07, 26.16], [3.97, 11.88, 26.69], [4.0, 8.37, 26.88], [0.45, 8.24, 27.17], [1.16, 9.57, 28.13], [1.28, 6.83, 27.83], [0.38, 11.66, 28.09], [0.43, 6.8, 40.75], [3.86, 8.73, 40.75], [2.15, 7.77, 41.01], [4.76, 5.51, 39.38], [3.03, 6.67, 39.35], [1.26, 8.86, 39.34], [3.87, 8.88, 37.84], [0.42, 6.65, 37.84], [2.15, 5.51, 37.83], [4.77, 7.77, 36.28], [1.26, 8.92, 36.27], [3.03, 6.62, 36.27], [0.41, 6.62, 34.75], [3.86, 8.9, 34.76], [2.15, 7.75, 34.73], [4.76, 5.52, 33.2], [3.0, 6.66, 33.11], [1.21, 8.85, 33.18], [3.84, 8.86, 31.69], [0.37, 6.68, 31.7], [2.11, 5.47, 31.51], [4.64, 7.72, 30.04], [1.13, 8.86, 30.14], [2.79, 6.87, 30.15], [0.43, 11.32, 40.75], [3.86, 13.24, 40.75], [2.15, 12.28, 41.01], [4.76, 10.02, 39.38], [3.03, 11.18, 39.35], [1.26, 13.38, 39.34], [3.87, 13.39, 37.84], [0.42, 11.17, 37.84], [2.15, 10.02, 37.83], [4.77, 12.28, 36.28], [1.26, 13.43, 36.27], [3.03, 11.13, 36.27], [0.4, 11.13, 34.75], [3.87, 13.42, 34.78], [2.14, 12.26, 34.76], [4.73, 10.02, 33.21], [3.0, 11.16, 33.18], [1.29, 13.4, 33.22], [3.9, 13.4, 31.79], [0.38, 11.19, 31.72], [2.09, 9.97, 31.62], [4.72, 12.37, 30.15], [1.31, 13.35, 30.27], [2.98, 11.4, 30.35], [0.43, 2.29, 40.75], [3.86, 4.21, 40.75], [2.15, 3.25, 41.01], [4.76, 1.0, 39.38], [3.03, 2.15, 39.35], [1.26, 4.35, 39.34], [3.87, 4.37, 37.84], [0.42, 2.14, 37.84], [2.15, 1.0, 37.83], [4.77, 3.25, 36.28], [1.26, 4.4, 36.27], [3.03, 2.1, 36.27], [0.44, 2.11, 34.79], [3.89, 4.41, 34.76], [2.16, 3.27, 34.76], [4.78, 0.99, 33.29], [3.05, 2.16, 33.19], [1.28, 4.37, 33.15], [3.89, 4.32, 31.75], [0.45, 2.17, 31.84], [2.21, 1.07, 31.59], [4.95, 3.25, 30.24], [1.65, 3.94, 30.12], [3.32, 2.17, 30.03]], "relaxed_positions_A": [[2.79, 1.69, 6.99], [3.72, 3.6, 7.37], [3.72, 6.56, 7.37], [3.05, 5.08, 8.08], [1.34, 5.08, 8.28], [1.48, 1.69, 8.68], [0.05, 13.49, 9.19], [0.05, 3.43, 9.18], [3.82, 5.07, 9.71], [4.01, 1.69, 10.19], [2.27, 1.69, 10.31], [1.5, 3.08, 11.06], [1.5, 0.3, 11.06], [2.6, 5.08, 11.65], [5.2, 1.69, 12.33], [4.11, 3.68, 12.97], [4.11, 6.48, 12.97], [4.88, 5.08, 13.74], [1.39, 5.08, 13.78], [1.11, 1.69, 14.3], [2.62, 0.0, 14.83], [2.62, 3.38, 14.83], [4.13, 5.08, 15.36], [3.85, 1.69, 15.89], [0.36, 1.69, 15.93], [1.13, 3.09, 16.7], [1.13, 0.29, 16.7], [0.04, 5.08, 17.34], [2.66, 1.69, 18.0], [3.75, 3.68, 18.64], [3.75, 6.48, 18.64], [2.98, 5.08, 19.42], [1.23, 5.08, 19.45], [1.51, 1.69, 19.98], [0.0, 0.0, 20.51], [0.0, 3.38, 20.51], [3.73, 5.08, 21.04], [4.0, 1.69, 21.56], [2.26, 1.69, 21.6], [1.49, 3.09, 22.37], [1.49, 0.29, 22.37], [2.58, 5.08, 23.01], [5.24, 1.72, 23.73], [4.07, 3.59, 24.31], [4.18, 6.4, 24.15], [4.89, 5.01, 24.98], [1.39, 4.98, 25.01], [0.97, 1.75, 25.95], [2.64, 0.13, 26.47], [2.58, 3.44, 26.25], [4.08, 5.08, 26.56], [3.81, 1.88, 27.76], [0.34, 1.92, 27.62], [1.14, 3.45, 28.08], [1.1, 0.44, 28.28], [4.96, 5.34, 28.53], [2.79, 8.46, 6.99], [3.72, 10.37, 7.37], [3.72, 13.32, 7.37], [3.05, 11.85, 8.08], [1.34, 11.85, 8.28], [1.48, 8.46, 8.68], [0.05, 6.72, 9.19], [0.05, 10.2, 9.18], [3.82, 11.84, 9.71], [4.01, 8.46, 10.19], [2.27, 8.46, 10.31], [1.5, 9.85, 11.06], [1.5, 7.07, 11.06], [2.6, 11.85, 11.65], [5.2, 8.46, 12.33], [4.11, 10.45, 12.97], [4.11, 13.25, 12.97], [4.88, 11.85, 13.74], [1.39, 11.85, 13.78], [1.11, 8.46, 14.3], [2.62, 6.77, 14.83], [2.62, 10.15, 14.83], [4.13, 11.85, 15.36], [3.85, 8.46, 15.89], [0.36, 8.46, 15.93], [1.13, 9.86, 16.7], [1.13, 7.06, 16.7], [0.04, 11.85, 17.34], [2.66, 8.46, 18.0], [3.75, 10.45, 18.64], [3.75, 13.25, 18.64], [2.98, 11.85, 19.42], [1.23, 11.85, 19.45], [1.51, 8.46, 19.98], [0.0, 6.77, 20.51], [0.0, 10.15, 20.51], [3.73, 11.85, 21.04], [4.0, 8.46, 21.56], [2.26, 8.46, 21.6], [1.49, 9.86, 22.37], [1.49, 7.06, 22.37], [2.58, 11.85, 23.01], [5.18, 8.48, 23.67], [4.13, 10.56, 24.25], [4.05, 13.37, 24.38], [4.82, 11.95, 25.08], [1.31, 11.94, 25.43], [1.23, 8.53, 25.53], [2.65, 6.76, 25.93], [2.7, 10.09, 26.17], [4.01, 11.88, 26.67], [3.96, 8.38, 26.77], [0.4, 8.23, 27.09], [1.1, 9.51, 28.13], [1.14, 6.74, 27.6], [0.4, 11.64, 28.09], [0.48, 6.82, 40.8], [3.92, 8.74, 40.8], [2.2, 7.78, 41.07], [4.82, 5.52, 39.44], [3.09, 6.68, 39.4], [1.31, 8.88, 39.4], [3.92, 8.89, 37.89], [0.47, 6.67, 37.89], [2.2, 5.52, 37.88], [4.82, 7.78, 36.34], [1.31, 8.93, 36.32], [3.09, 6.63, 36.33], [0.47, 6.64, 34.81], [3.92, 8.93, 34.82], [2.2, 7.77, 34.8], [4.81, 5.53, 33.26], [3.07, 6.69, 33.18], [1.29, 8.87, 33.22], [3.88, 8.87, 31.74], [0.45, 6.7, 31.74], [2.16, 5.46, 31.61], [4.77, 7.72, 30.04], [1.24, 8.84, 30.16], [2.95, 6.91, 30.32], [0.48, 11.33, 40.8], [3.92, 13.25, 40.8], [2.2, 12.29, 41.07], [4.82, 10.03, 39.44], [3.09, 11.19, 39.4], [1.31, 13.39, 39.4], [3.92, 13.41, 37.89], [0.47, 11.18, 37.89], [2.2, 10.04, 37.88], [4.82, 12.29, 36.34], [1.31, 13.44, 36.32], [3.09, 11.14, 36.33], [0.47, 11.14, 34.82], [3.92, 13.44, 34.83], [2.2, 12.28, 34.81], [4.8, 10.02, 33.26], [3.08, 11.2, 33.23], [1.34, 13.4, 33.24], [3.93, 13.4, 31.82], [0.46, 11.2, 31.8], [2.16, 10.0, 31.65], [4.8, 12.34, 30.17], [1.37, 13.31, 30.3], [3.03, 11.43, 30.38], [0.48, 2.31, 40.8], [3.92, 4.23, 40.8], [2.2, 3.27, 41.07], [4.82, 1.01, 39.44], [3.09, 2.17, 39.4], [1.31, 4.37, 39.4], [3.92, 4.38, 37.89], [0.47, 2.16, 37.89], [2.2, 1.01, 37.88], [4.82, 3.27, 36.34], [1.31, 4.42, 36.32], [3.09, 2.12, 36.33], [0.49, 2.12, 34.84], [3.93, 4.43, 34.83], [2.21, 3.28, 34.82], [4.84, 1.01, 33.3], [3.12, 2.18, 33.24], [1.32, 4.36, 33.22], [3.94, 4.33, 31.81], [0.53, 2.19, 31.85], [2.27, 1.07, 31.64], [4.92, 3.25, 30.26], [1.63, 3.99, 30.21], [3.28, 2.23, 30.04]], "largest_force_eV_per_A": 0.061}, "run_times": ["structure search with the learned potential PET-MAD and D3 (184 atoms): 335 s on 16 vCPUs (AMD EPYC).", "r²SCAN+rVV10 potentials and edges of a bulk crystal in our DFT code (28 atoms): 8 s on 16 vCPUs (AMD EPYC).", "HSE06 band edges of a bulk crystal in our DFT code (28 atoms): 22 s on 60 vCPUs (AMD EPYC).", "r²SCAN+rVV10 relaxation of a slab in our DFT code, 5 runs (72 to 184 atoms): 114 to 3,801 s each on 16 vCPUs (Intel Xeon).", "r²SCAN+rVV10 single point of a slab in our DFT code, 2 runs (184 atoms): 402 to 410 s each on 60 vCPUs (AMD EPYC, Intel Xeon).", "r²SCAN+rVV10 single point of a slab in our DFT code, 3 runs (72 to 112 atoms): 103 to 333 s each on 16 vCPUs (Intel Xeon)."]}